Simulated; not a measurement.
{"film": "amorphous In–Ga–Zn oxide (In:Ga:Zn = 1:2:1)", "defect": "one F in place of an O", "series": "F atoms in place of O in amorphous In–Ga–Zn oxide (In:Ga:Zn = 1:2:1), from site to site", "method": "Plane-wave PAW DFT in our DFT code, at the one k-point (¼, ¼, ¼) and at the film's own fixed lattice. r²SCAN found the structures, with the middle of a smooth cutoff at 330 eV in the searches and then at 540 eV. HSE06, DD-PBE0 and HISS are single points at those structures, at 510 eV. DD-PBE0 has 1/ε∞ = 0.287 of exact exchange, by the film's calculated ε∞, and HISS is a double range-separated hybrid. An even number of electrons was relaxed without spin, and then tested for a lower magnetic state in r²SCAN, but not in the hybrids. \"HSE06, relaxed\" is no single point, but has each structure converged again in HSE06. At each charge DFT relaxed starting structures about the site. Where a first round of those gave a form of the wanted sort, with an even number of electrons, a learned potential proposed more. The lowest form of that sort was taken, which needn't be the lowest in the cell. Where hops were searched, it then settled, step by step, into any lower minimum that it reaches with its charge kept, either over less than 0.2 eV or, if that minimum is no hop away, by a way no higher than its lowest hop. The film wasn't annealed about it. At +1 it's the ion F⁻ at the chosen O's site, or within 2.5 Å of it. At −1, r²SCAN searched for a form that traps two further electrons on metals, of which one lies within 4.2 Å of that site or of the ion. Where there is none, or the level (+1/−1) lies over the conduction edge, it's a shallow donor as far as this search shows, and any such trap is at most metastable. Its starts had the ion at or beside its site, so that form and level are for an ion that has had no time to diffuse away. Parting into a neutral vacancy and a distant ion is often lower, and is estimated apart, where both were calculated. That adds the vacancy's formation energy to that of the added ion that is its cell's lowest in r²SCAN, with no interaction or barrier. Charge 0 wasn't searched, since all three traps of one electron that we tested gave it to the band in a larger cell. A hop moves the defect by over 1.5 Å, or changes which anions are bonded to each other. It keeps its charge all the way, and in r²SCAN has a barrier back of at least 0.15 eV. Ways on which the charge leaves for a band weren't aimed at, and don't count. A move of under 2.5 Å counts only if the ion both loses a metal and gains one. Changing places with an O was hardly searched. A hop may only cross the void that it's in, and leaving that can take several times as much, so the lowest doesn't show how mobile it is. Its hops were aimed at places between the film's atoms. Most leave its own site vacant, though an O may move in. Those by way of a second vacancy, which may be far lower, weren't searched. A hop's barrier is r²SCAN's highest saddle over the start, with no zero-point energy or correction for images. Where it has several, those within 0.1 eV of that one were tested too, and some lower ones, as where its prefactor is large. Its rate adds the waiting time over any of them that lengthens the wait by a quarter or more in some method. An untested one may still be the slowest. A rate is along that one way, and counts no time in any minimum but the start. A hop's end may fall further. A single hop may be undone, so these aren't the activation energies of diffusion. Climbing-image nudged elastic bands (NEBs) ran towards the likeliest neighbouring minima. A saddle was sought at each hump, and any that converged was relaxed down both sides, until saddles, or NEBs with no hump, joined the two ends, or a few rounds had run. The lowest hops found are given, with each sort of end in turn. Rates are from harmonic transition-state theory with quantum modes and no thermal expansion, times Skodje and Truhlar's tunnelling factor for a parabolic barrier. A prefactor is one saddle's rate divided by exp(−barrier/kT), so it includes the zero-point energy, which the barrier leaves out. Every method's rate has r²SCAN's prefactor, in which any other mode within 15 cm⁻¹ of zero counts as 15. The modes are the whole cell's, at the lower cutoff. Structures and charges are r²SCAN's. A way that was still unjoined after a few rounds of NEBs was dropped, unless those put it under every joined hop, in which case more were run. In, Ga and Zn count as bonded to O, F or N within 2.65, 2.35 and 2.5 Å, and to Cl within 0.35 more. Two anions are bonded within 2.1 Å, or 2.3 with Cl. A metal's count of O leaves out an added O₂. Its bond to O is broken or made if it passes that length by 0.15 Å on both sides.", "film's_making": "The film is modelled by 8 cubic, periodic and stoichiometric cells of 171 atoms, with no surface and no hydrogen of their own. A learned potential cooled each from a melt, at 10 K/ps from 1,900 to 700 K, at no pressure. r²SCAN relaxed the cells to zero pressure, though a cube keeps a shear stress of about 1 GPa, and aged them: it put a vacancy (neutral, and +2) or a proton at each O, or a hydride beside each metal atom, relaxed, undid that and relaxed again, and kept any form that was over 0.04 eV lower with no O–O or metal–metal bond. A wider search can still find lower ones. A sputtered or ALD film isn't made so, and its structure may differ.", "known_errors": "At 14 sites of seven such defects in two compositions, r²SCAN's search was repeated with about twice the starts and paths. Two, of F and Cl in an O's place, found lower starts and hadn't ended. Of the others' 14 lowest barriers, eight stayed within 0.05 eV, and six fell, by 3 to 23%, so a lower hop is often missed. Converged again in cells four times as large, in r²SCAN at the lower cutoff, 13 barriers moved by 0.06 eV (root mean square; 4% of their mean), and one of them by about 20%. Another, which moves 26 atoms, didn't converge there. At the same structures, 94 r²SCAN barriers, none of them O₂'s, differed in VASP by 0.05 eV (root mean square; 4% of their mean), and the oxide ion's by 9%. Against the RPA at the same structures, 131 barriers of F, Cl, N₂ and the oxide ion differed by 8% in r²SCAN, 4% in HSE06, 5% in DD-PBE0 and 14% in HISS (root mean squares, over their mean of 1.3 eV). These defects' prefactors weren't tested, and nor was the harmonic approximation.", "lab_check": "We know of no measured barrier or rate that is surely this defect's, so these values are unchecked.", "cell": {"atoms": "In18 Ga36 Zn18 O99", "side_Å": 12.93, "film's_density_g/cm³": 5.66}, "site": "cell 8, site 91 (InZn2), an O that was chosen at random, apart from its cell's others", "charges": [{"charge": "+1", "start": {"it_is": "a fluoride ion", "its_anions": [{"atom": "F", "its_metals_(and_how_many_O_each_has)": "Zn at 1.97 Å (4 O), In at 2.10 Å (5 O), Zn at 2.16 Å (4 O)", "Bader_charge_e": -0.78}]}, "search": "18 relaxations at neighbouring places, 8 NEBs and 6 saddles, some of which may be the same", "hops": [{"hop": "F moves to another place", "its_move_Å": 2.9, "its_metals": {"kept": "none", "lost": "InZn2", "gained": "Ga2"}, "from_its_site_at_the_start_and_the_end_Å": [0.5, 3.1], "an_O_ends_within_1_Å_of_where_it_was": false, "saddles_on_the_way": 1, "film's_change": {"furthest_move": "F by 2.90 Å", "move_over_0.5_Å": "1 F, 1 Zn and 1 O", "bonds_broken": "1 Ga–O and 1 Zn–O", "bonds_made": "1 Zn–O"}, "saddle": {"its_unstable_mode_moves_most": "F", "its_anions": [{"atom": "F", "its_metals_(and_how_many_O_each_has)": "Ga at 1.92 Å (4 O), Zn at 2.27 Å (4 O), Zn at 2.40 Å (4 O)", "Bader_charge_e": -0.8}], "atoms_within_3.5_Å_of_the_moving_F_xyz": "F 0.00 0.00 0.00; Ga 1.27 1.40 0.31; Zn -1.32 -1.84 -0.07; Zn -0.90 0.16 2.23; O 0.20 1.66 1.85; O 2.35 0.31 -0.83; O -2.38 -0.43 0.88; O 0.34 -2.79 -0.38; O -1.43 -1.49 -2.12; Ga 1.66 0.49 -2.54; Ga -1.63 0.26 -2.68; O 0.00 1.14 -2.94; In 1.51 -2.78 1.31", "imaginary_wavenumber_cm⁻¹": 113}, "end": {"it_is": "a fluoride ion", "its_anions": [{"atom": "F", "its_metals_(and_how_many_O_each_has)": "Ga at 1.89 Å (4 O), Ga at 2.22 Å (4 O)", "Bader_charge_e": -0.79}]}, "end_over_the_start_eV": {"r²SCAN": 0.89, "HSE06": 0.9, "DD-PBE0": 0.92, "HISS": 0.97, "HSE06, relaxed": 0.89}, "barrier_eV": {"r²SCAN": 1.19, "HSE06": 1.21, "DD-PBE0": 1.23, "HISS": 1.3, "HSE06, relaxed": 1.2}, "barrier's_range_across_methods": {"eV": 0.11, "percent_of_their_mean": 9}, "zero-point_change_eV": -0.02, "rates": {"100 °C": {"prefactor_THz": 13.0, "log10_of_the_rate_per_second": {"r²SCAN": -3.0, "HSE06": -3.2, "DD-PBE0": -3.5, "HISS": -4.5, "HSE06, relaxed": -3.2}, "range_in_decades": 1.5}, "250 °C": {"prefactor_THz": 12.0, "log10_of_the_rate_per_second": {"r²SCAN": 1.6, "HSE06": 1.5, "DD-PBE0": 1.2, "HISS": 0.6, "HSE06, relaxed": 1.5}, "range_in_decades": 1.1}, "400 °C": {"prefactor_THz": 12.0, "log10_of_the_rate_per_second": {"r²SCAN": 4.2, "HSE06": 4.0, "DD-PBE0": 3.9, "HISS": 3.3, "HSE06, relaxed": 4.1}, "range_in_decades": 0.8}}}], "barriers_of_the_other_hops_that_were_found,_in_r²SCAN_at_the_lower_cutoff_eV": [2.43]}], "note_on_the_runs": "A run of rough relaxations has up to four, with the time of all and the steps of the longest.", "run_times": ["rough r²SCAN relaxations of a search, in our DFT code, 5 runs (171 atoms): 601 to 2,520 s each on 4 vCPUs (AMD EPYC, Intel Xeon).", "rough r²SCAN bands, with their saddles and descents, in our DFT code, 8 runs (171 atoms): 312 to 3,938 s each on 4 vCPUs (AMD EPYC, Intel Xeon).", "r²SCAN saddle search and single point, in our DFT code (171 atoms): 467 s on 8 vCPUs (Intel Xeon).", "single points in HSE06, DD-PBE0, HISS, with the search for lower states, in our DFT code, 2 runs (171 atoms): 42 to 59 s each on one H100.", "HSE06 saddle search and single point, in our DFT code (171 atoms): 29 s on one H100.", "r²SCAN relaxation and single point, in our DFT code (171 atoms): 256 s on 8 vCPUs (AMD EPYC).", "HSE06 relaxation and single point, in our DFT code (171 atoms): 22 s on one H100.", "the whole cell's rough r²SCAN force constants, by finite differences, in our DFT code, 2 runs (171 atoms): 14,862 to 15,945 s each on 4 vCPUs (AMD EPYC)."]}